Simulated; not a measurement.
{"formula": "Rb2AuAsS4", "space_group": "P2_1/m", "property": "effective masses", "method": {"name": "r²SCAN+rVV10 without spin–orbit coupling or phonons, as the bare bands' conductivity masses, averaged over each edge's carriers at 300 K", "program": "The DFT code and BoltzTraP2 26.3.1", "known_error": "In our tests against HSE06 with spin–orbit coupling, r²SCAN's mean masses were 8% off for the electrons of 12 semiconductors and 13% off for the holes of nine, which were mostly too light."}, "notes": ["A carrier's mass is the harmonic mean over directions.", "The distance to the next band is the least at one k-point, among the states within 0.1 eV of the edge.", "Spin–orbit coupling on its heavy atoms can change the masses markedly.", "Coordinates of k are in the reciprocal axes of the conventional cell.", "The remaining notes are on the crystal's structure and ground state.", "The gap in r²SCAN+rVV10 is typically 20 to 30% too narrow, by our tests."], "values": {"electron_mass_mₑ": 0.48, "electron_masses_by_direction_mₑ": {"along b": 0.24, "at 16° from [101]": 0.81, "at 5° from [10−1]": 1.1}, "electron_density_of_states_mass_mₑ": 0.57, "effective_density_of_conduction_states_at_300_K_per_cm3": 1.1e+19, "conduction_bottom_at": "zone-boundary point k = (0.5, 0, −0.5)", "distance_to_the_next_conduction_band_eV": 0.85, "hole_mass_mₑ": 1.2, "hole_masses_by_direction_mₑ": {"along b": 0.47, "along a": 3.1, "normal to the ab plane": 23}, "hole_density_of_states_mass_mₑ": 2.1, "effective_density_of_valence_states_at_300_K_per_cm3": 7.9e+19, "valence_top_at": "zone-boundary point k = (0.5, 0, −0.5)", "distance_to_the_next_valence_band_eV": 0.4}, "structure": {"cell": {"a": 6.648, "b": 6.938, "c": 9.746, "beta": 92.07}, "sites": [["Rb", "2e", 0.2024, 0.25, 0.5336], ["Rb", "2e", 0.5606, 0.25, 0.1675], ["Au", "2a", 0, 0, 0], ["As", "2e", 0.7295, 0.25, 0.7255], ["S", "2e", 0.4544, 0.25, 0.8321], ["S", "2e", 0.6978, 0.25, 0.5059], ["S", "4f", 0.0921, 0.0135, 0.2291]], "relaxed_in": "r²SCAN+rVV10", "starting_structure": "a guess, made by putting other elements into another crystal's structure, and relaxing or resizing it with learned potentials"}, "ground_state": {"method": "r²SCAN+rVV10", "program": "dft", "energy_above_hull_meV_per_atom": 0, "magnetic_order": "none"}, "run_times": {"this_property": ["r²SCAN+rVV10 single point with band energies, 6 runs (16 atoms, 24 k-points): from 6 s (bands at 40 k-points) to 57 s (bands at 320 k-points) on 16 vCPUs, summing to 2.1 min.", "BoltzTraP2, band interpolation and Boltzmann transport (16 atoms, 3 bands, 669 irreducible k-points): 14 s on 4 vCPUs (AMD EPYC).", "Together these used 35 vCPU-minutes."]}}